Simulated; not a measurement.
{"series": "Paramagnetic pairs with Zn on a site of Ga in β-Ga₂O₃, at the charge +1", "what_changes": "its partner (a small v is a vacancy)", "about": "These values are gathered from the members' own records, and the series may have further members that aren't given here. A pair of members is compared in the methods that have both. The methods disagree on it if two put it in opposite orders, each by more than any stated margin, and it's otherwise too close to tell if one is within that margin. Signs are counted likewise. A percentage is null where the mean size is within the margin. Agreement between methods doesn't show that they're right.", "quantities": [{"quantity": "the principal hyperfine coupling of ⁶⁹Ga, for the shell and along the axis where it's largest in HSE06, in MHz", "methods_and_checks": ["These are calculated by DFT in VASP, in HSE06, a dielectric-dependent PBE0, r²SCAN and PBEsol, all at HSE06's static structure, with no spin–orbit coupling. Even in the hybrids, a small isotropic part can be off by tens of per cent or more for that reason, as each record's tests on radicals show. Each cell has one k-point. For the same spin density a coupling goes as 1/S. Against measured couplings, HSE06's median error in size was 7% for nuclei other than transition-metal guests' own, which passed our check, and 39% for those, which missed it: d³ and d⁵ ions were too small, and the d⁷ and d⁸ ions of Co, Ni and Cu too large."], "members": [{"member": "Al_Ga, S = 1", "note": "on site 1 of Ga's 2 kinds (4 O at a mean 1.84 Å in the crystal) and site 2 of Ga's 2 kinds (6 O at a mean 2.00 Å in the crystal)", "HSE06": -32.4, "DD-PBE0": -32.4, "r²SCAN": -33.1, "PBEsol": -27.7}, {"member": "Cl_O, S = 1/2", "note": "on site 1 of Ga's 2 kinds (4 O at a mean 1.84 Å in the crystal) and site 1 of O's 3 kinds (3 Ga at a mean 1.91 Å in the crystal)", "HSE06": -58.6, "DD-PBE0": -58.7, "r²SCAN": -60.8, "PBEsol": -48.2}, {"member": "F_O, S = 1/2", "note": "on site 1 of Ga's 2 kinds (4 O at a mean 1.84 Å in the crystal) and site 1 of O's 3 kinds (3 Ga at a mean 1.91 Å in the crystal)", "HSE06": -62.7, "DD-PBE0": -62.6, "r²SCAN": -64.0, "PBEsol": -51.8}, {"member": "Fe_Ga, S = 3/2", "note": "on site 1 of Ga's 2 kinds (4 O at a mean 1.84 Å in the crystal) and site 2 of Ga's 2 kinds (6 O at a mean 2.00 Å in the crystal); another state is close", "HSE06": 12.0, "DD-PBE0": 12.3, "r²SCAN": 11.6, "PBEsol": 16.0}, {"member": "Ge_Ga, S = 1/2", "note": "on site 1 of Ga's 2 kinds (4 O at a mean 1.84 Å in the crystal) and site 1 of Ga's 2 kinds (4 O at a mean 1.84 Å in the crystal)", "HSE06": -67.7, "DD-PBE0": -67.6, "r²SCAN": -68.5, "PBEsol": -55.8}, {"member": "H_i, S = 1/2", "note": "on site 1 of Ga's 2 kinds (4 O at a mean 1.84 Å in the crystal)", "HSE06": -67.2, "DD-PBE0": -67.1, "r²SCAN": -68.1, "PBEsol": -56.3}, {"member": "Hf_Ga, S = 1/2", "note": "on site 1 of Ga's 2 kinds (4 O at a mean 1.84 Å in the crystal) and site 2 of Ga's 2 kinds (6 O at a mean 2.00 Å in the crystal)", "HSE06": -65.2, "DD-PBE0": -65.2, "r²SCAN": -66.6, "PBEsol": -53.8}, {"member": "Li_i, S = 1/2", "note": "on site 1 of Ga's 2 kinds (4 O at a mean 1.84 Å in the crystal)", "HSE06": -60.7, "DD-PBE0": -60.8, "r²SCAN": -62.3, "PBEsol": -49.4}, {"member": "Si_Ga, S = 1/2", "note": "on site 1 of Ga's 2 kinds (4 O at a mean 1.84 Å in the crystal) and site 1 of Ga's 2 kinds (4 O at a mean 1.84 Å in the crystal)", "HSE06": -68.8, "DD-PBE0": -68.8, "r²SCAN": -69.8, "PBEsol": -57.4}, {"member": "Sn_Ga, S = 1/2", "note": "on site 1 of Ga's 2 kinds (4 O at a mean 1.84 Å in the crystal) and site 2 of Ga's 2 kinds (6 O at a mean 2.00 Å in the crystal)", "HSE06": -51.6, "DD-PBE0": -51.1, "r²SCAN": -51.7, "PBEsol": -50.5}, {"member": "Ti_Ga, S = 1/2", "note": "on site 1 of Ga's 2 kinds (4 O at a mean 1.84 Å in the crystal) and site 2 of Ga's 2 kinds (6 O at a mean 2.00 Å in the crystal)", "HSE06": -66.4, "DD-PBE0": -66.3, "r²SCAN": -67.2, "PBEsol": -54.2}, {"member": "Zr_Ga, S = 1/2", "note": "on site 1 of Ga's 2 kinds (4 O at a mean 1.84 Å in the crystal) and site 2 of Ga's 2 kinds (6 O at a mean 2.00 Å in the crystal); a small coupling of Zr is rough", "HSE06": -63.3, "DD-PBE0": -63.3, "r²SCAN": -64.4, "PBEsol": -51.9}], "agreement": {"margin": 1.0, "all methods": {"on_each_member's_sign": {"agree": 12, "disagree": 0}, "on_each_pair's_order": {"agree": 60, "disagree": 2, "too_close_to_tell": 4}}, "DD-PBE0 against HSE06": {"on_each_member's_sign": {"agree": 12, "disagree": 0}, "on_each_pair's_order": {"agree": 63, "disagree": 0, "too_close_to_tell": 3}, "mean_difference": 0.0833, "mean_absolute_difference_as_percent_of_the_mean_size": 0.2, "mean_absolute_difference_in_changes_between_members_as_percent_of_their_mean_size": 0.9}, "r²SCAN against HSE06": {"on_each_member's_sign": {"agree": 12, "disagree": 0}, "on_each_pair's_order": {"agree": 62, "disagree": 0, "too_close_to_tell": 4}, "mean_difference": -1.02, "mean_absolute_difference_as_percent_of_the_mean_size": 1.8, "mean_absolute_difference_in_changes_between_members_as_percent_of_their_mean_size": 3.1}, "PBEsol against HSE06": {"on_each_member's_sign": {"agree": 12, "disagree": 0}, "on_each_pair's_order": {"agree": 60, "disagree": 2, "too_close_to_tell": 4}, "mean_difference": 9.3, "mean_absolute_difference_as_percent_of_the_mean_size": 16.5, "mean_absolute_difference_in_changes_between_members_as_percent_of_their_mean_size": 18.0}}}, {"quantity": "the principal hyperfine coupling of ¹⁷O, for the shell and along the axis where it's largest in HSE06, in MHz", "methods_and_checks": ["These are calculated by DFT in VASP, in HSE06, a dielectric-dependent PBE0, r²SCAN and PBEsol, all at HSE06's static structure, with no spin–orbit coupling. Even in the hybrids, a small isotropic part can be off by tens of per cent or more for that reason, as each record's tests on radicals show. Each cell has one k-point. For the same spin density a coupling goes as 1/S. Against measured couplings, HSE06's median error in size was 7% for nuclei other than transition-metal guests' own, which passed our check, and 39% for those, which missed it: d³ and d⁵ ions were too small, and the d⁷ and d⁸ ions of Co, Ni and Cu too large."], "members": [{"member": "Al_Ga, S = 1", "note": "on site 1 of Ga's 2 kinds (4 O at a mean 1.84 Å in the crystal) and site 2 of Ga's 2 kinds (6 O at a mean 2.00 Å in the crystal)", "HSE06": -145.0, "DD-PBE0": -148.0, "r²SCAN": -146.0, "PBEsol": -98.4}, {"member": "Cl_O, S = 1/2", "note": "on site 1 of Ga's 2 kinds (4 O at a mean 1.84 Å in the crystal) and site 1 of O's 3 kinds (3 Ga at a mean 1.91 Å in the crystal)", "HSE06": -275.0, "DD-PBE0": -280.0, "r²SCAN": -274.0, "PBEsol": -185.0}, {"member": "F_O, S = 1/2", "note": "on site 1 of Ga's 2 kinds (4 O at a mean 1.84 Å in the crystal) and site 1 of O's 3 kinds (3 Ga at a mean 1.91 Å in the crystal)", "HSE06": -284.0, "DD-PBE0": -289.0, "r²SCAN": -282.0, "PBEsol": -188.0}, {"member": "Fe_Ga, S = 3/2", "note": "on site 1 of Ga's 2 kinds (4 O at a mean 1.84 Å in the crystal) and site 2 of Ga's 2 kinds (6 O at a mean 2.00 Å in the crystal); another state is close", "HSE06": -36.5, "DD-PBE0": -37.0, "r²SCAN": -35.7, "PBEsol": -26.0}, {"member": "Ge_Ga, S = 1/2", "note": "on site 1 of Ga's 2 kinds (4 O at a mean 1.84 Å in the crystal) and site 1 of Ga's 2 kinds (4 O at a mean 1.84 Å in the crystal)", "HSE06": -293.0, "DD-PBE0": -298.0, "r²SCAN": -290.0, "PBEsol": -194.0}, {"member": "H_i, S = 1/2", "note": "on site 1 of Ga's 2 kinds (4 O at a mean 1.84 Å in the crystal)", "HSE06": -296.0, "DD-PBE0": -302.0, "r²SCAN": -295.0, "PBEsol": -196.0}, {"member": "Hf_Ga, S = 1/2", "note": "on site 1 of Ga's 2 kinds (4 O at a mean 1.84 Å in the crystal) and site 2 of Ga's 2 kinds (6 O at a mean 2.00 Å in the crystal)", "HSE06": -289.0, "DD-PBE0": -295.0, "r²SCAN": -289.0, "PBEsol": -194.0}, {"member": "Li_i, S = 1/2", "note": "on site 1 of Ga's 2 kinds (4 O at a mean 1.84 Å in the crystal)", "HSE06": -279.0, "DD-PBE0": -284.0, "r²SCAN": -278.0, "PBEsol": -192.0}, {"member": "Si_Ga, S = 1/2", "note": "on site 1 of Ga's 2 kinds (4 O at a mean 1.84 Å in the crystal) and site 1 of Ga's 2 kinds (4 O at a mean 1.84 Å in the crystal)", "HSE06": -295.0, "DD-PBE0": -300.0, "r²SCAN": -294.0, "PBEsol": -196.0}, {"member": "Sn_Ga, S = 1/2", "note": "on site 1 of Ga's 2 kinds (4 O at a mean 1.84 Å in the crystal) and site 2 of Ga's 2 kinds (6 O at a mean 2.00 Å in the crystal)", "HSE06": -309.0, "DD-PBE0": -313.0, "r²SCAN": -318.0, "PBEsol": -185.0}, {"member": "Ti_Ga, S = 1/2", "note": "on site 1 of Ga's 2 kinds (4 O at a mean 1.84 Å in the crystal) and site 2 of Ga's 2 kinds (6 O at a mean 2.00 Å in the crystal)", "HSE06": -294.0, "DD-PBE0": -300.0, "r²SCAN": -293.0, "PBEsol": -190.0}, {"member": "Zr_Ga, S = 1/2", "note": "on site 1 of Ga's 2 kinds (4 O at a mean 1.84 Å in the crystal) and site 2 of Ga's 2 kinds (6 O at a mean 2.00 Å in the crystal); a small coupling of Zr is rough", "HSE06": -290.0, "DD-PBE0": -295.0, "r²SCAN": -289.0, "PBEsol": -194.0}], "agreement": {"margin": 1.0, "all methods": {"on_each_member's_sign": {"agree": 12, "disagree": 0}, "on_each_pair's_order": {"agree": 47, "disagree": 13, "too_close_to_tell": 6}}, "DD-PBE0 against HSE06": {"on_each_member's_sign": {"agree": 12, "disagree": 0}, "on_each_pair's_order": {"agree": 62, "disagree": 0, "too_close_to_tell": 4}, "mean_difference": -4.62, "mean_absolute_difference_as_percent_of_the_mean_size": 1.8, "mean_absolute_difference_in_changes_between_members_as_percent_of_their_mean_size": 2.2}, "r²SCAN against HSE06": {"on_each_member's_sign": {"agree": 12, "disagree": 0}, "on_each_pair's_order": {"agree": 60, "disagree": 0, "too_close_to_tell": 6}, "mean_difference": 0.15, "mean_absolute_difference_as_percent_of_the_mean_size": 0.7, "mean_absolute_difference_in_changes_between_members_as_percent_of_their_mean_size": 3.6}, "PBEsol against HSE06": {"on_each_member's_sign": {"agree": 12, "disagree": 0}, "on_each_pair's_order": {"agree": 47, "disagree": 12, "too_close_to_tell": 7}, "mean_difference": 87.3, "mean_absolute_difference_as_percent_of_the_mean_size": 33.9, "mean_absolute_difference_in_changes_between_members_as_percent_of_their_mean_size": 41.6}}}]}